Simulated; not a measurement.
{"material": "amorphous Ge₃₈Si₁₆S₂₉.₄Te₁₆.₆", "family": "chalcogenide glasses", "design": {"Ge": 38, "As": 0, "Sb": 0, "Si": 16, "Ga": 0, "chalcogens": {"S": 64, "Te": 36}}, "nominal_atomic_percent": {"Ge": 38, "Si": 16, "S": 29.44, "Te": 16.56}, "method": "One small cell of this glass, which a learned potential quenched from the melt. r²SCAN-D3 in the DFT code relaxed the atoms without spin, in a cell whose volume the potential had set, and HSE06 was run on the result. A gap lies between a cell's highest filled and lowest empty levels at Γ. The gap without tail states leaves about four orbitals per hundred atoms out of each band. The formation energy is from the elements' crystals, with no correction. The quench is many orders of magnitude faster than any real melt's, and the glass has no hydrogen or pores, so a deposited film may be denser or lighter. This composition may crystallise or unmix when it is really melted. In tests r²SCAN-D3 lowered the potential's resting cells by 20 to 75 meV/atom, so the potential's structures are approximate.", "check_against_measurements": "None of these values has been checked against measurements.", "atoms_in_the_cell": {"Ge": 31, "S": 24, "Si": 13, "Te": 13}, "shows_crystalline_order": false, "formation_energy_ev_per_atom": -0.15, "r2scan_gap_ev": 0.496, "r2scan_gap_without_tail_states_ev": 1.268, "hse06_gap_ev": 0.787, "hse06_gap_without_tail_states_ev": 1.648, "relaxation": {"converged": true, "steps": 12, "energy_change_ev": -1.648, "largest_force_left_ev_per_angstrom": 0.051}, "structure_from_the_learned_potential": {"cubic_cell_side_angstrom": 13.241, "positions_angstrom": {"Ge": [[11.812, 6.529, 6.124], [11.32, 5.824, 2.293], [2.516, 0.722, 0.429], [13.059, 5.152, 0.466], [4.802, 12.289, 5.875], [2.204, 12.67, 11.412], [9.445, 6.446, 5.36], [0.235, 2.38, 2.857], [8.058, 4.363, 4.999], [1.716, 6.297, 3.438], [5.722, 6.75, 0.531], [4.996, 6.426, 6.037], [0.573, 3.234, 6.652], [9.988, 10.329, 6.046], [9.281, 7.25, 3.006], [13.106, 5.759, 8.88], [0.049, 1.756, 8.558], [3.463, 9.203, 3.788], [7.093, 11.528, 3.234], [1.832, 0.167, 9.009], [10.19, 9.486, 3.634], [6.822, 7.126, 2.748], [6.038, 8.673, 6.072], [11.405, 3.656, 3.512], [5.979, 9.263, 3.688], [0.3, 3.633, 10.166], [3.409, 0.774, 7.109], [5.889, 5.168, 4.072], [10.305, 0.0, 4.183], [1.775, 5.235, 7.391], [11.669, 4.091, 5.91]], "S": [[2.677, 7.895, 2.14], [8.532, 1.793, 12.584], [5.246, 5.752, 8.21], [8.062, 3.022, 7.026], [0.272, 11.481, 11.696], [1.459, 8.749, 9.89], [6.897, 4.141, 10.369], [0.992, 6.731, 12.536], [9.151, 5.006, 13.095], [11.33, 9.939, 9.613], [9.751, 6.827, 10.087], [10.397, 8.34, 12.833], [10.177, 3.395, 9.433], [4.667, 2.632, 7.354], [12.452, 9.134, 3.339], [7.335, 11.681, 11.771], [2.266, 8.668, 5.728], [6.98, 7.551, 12.001], [7.64, 0.808, 9.339], [0.842, 11.517, 8.156], [3.828, 11.105, 10.847], [5.925, 0.217, 2.572], [4.703, 10.891, 0.721], [5.219, 0.856, 12.032]], "Si": [[12.678, 7.043, 3.845], [8.149, 2.858, 9.255], [5.254, 11.941, 12.153], [0.169, 10.454, 9.853], [8.97, 6.893, 12.088], [10.223, 2.838, 7.346], [7.247, 0.544, 11.42], [3.718, 4.27, 8.346], [7.598, 3.718, 12.349], [2.638, 6.585, 5.651], [11.219, 8.193, 10.846], [0.137, 7.288, 10.687], [4.103, 12.594, 1.872]], "Te": [[1.764, 1.674, 5.003], [9.497, 11.48, 2.002], [9.082, 2.424, 3.326], [8.438, 8.266, 7.044], [8.079, 12.285, 5.619], [1.967, 4.138, 1.795], [0.139, 0.184, 1.504], [12.421, 3.0, 12.391], [5.619, 4.089, 0.598], [2.722, 11.722, 3.859], [2.911, 3.493, 10.629], [11.219, 0.527, 7.327], [4.966, 10.394, 7.656]]}}, "structure_relaxed_by_dft": {"cubic_cell_side_angstrom": 13.241, "positions_angstrom": {"Ge": [[11.84, 6.743, 6.177], [11.302, 5.827, 2.342], [2.709, 0.989, 0.413], [12.865, 5.246, 0.411], [4.854, 12.311, 5.732], [2.339, 12.733, 11.469], [9.527, 6.476, 5.215], [0.236, 2.365, 2.906], [7.934, 4.51, 4.989], [1.632, 6.431, 3.591], [5.41, 6.612, 0.333], [5.057, 6.374, 6.077], [0.597, 3.314, 6.734], [10.07, 10.145, 5.978], [9.168, 7.14, 2.865], [12.842, 5.648, 8.927], [0.07, 1.865, 8.646], [3.534, 9.203, 3.785], [7.04, 11.47, 3.403], [1.849, 0.252, 9.077], [10.122, 9.362, 3.535], [6.672, 6.869, 2.554], [5.977, 8.679, 6.082], [11.415, 3.662, 3.612], [6.042, 9.115, 3.692], [0.345, 3.688, 10.255], [3.413, 0.719, 7.094], [5.674, 4.975, 4.06], [10.319, 13.198, 4.169], [1.707, 5.346, 7.533], [11.738, 4.26, 5.981]], "S": [[2.722, 7.861, 2.196], [8.728, 1.715, 12.457], [5.218, 5.738, 8.27], [8.076, 2.877, 6.917], [0.421, 11.558, 11.743], [1.408, 8.72, 9.828], [6.78, 3.99, 10.439], [0.876, 6.805, 12.602], [9.378, 4.984, 12.793], [11.345, 10.114, 9.755], [9.685, 7.052, 9.97], [10.355, 8.281, 12.861], [10.034, 3.612, 9.388], [4.533, 2.661, 7.125], [12.378, 9.201, 3.198], [7.458, 11.62, 11.627], [2.317, 8.726, 5.666], [6.91, 7.46, 11.969], [7.563, 0.802, 9.287], [0.892, 11.578, 8.198], [3.922, 11.183, 10.788], [5.993, 0.143, 2.676], [4.911, 10.83, 0.741], [5.356, 0.772, 12.174]], "Si": [[12.583, 7.152, 3.843], [8.056, 2.882, 9.162], [5.378, 11.857, 12.139], [0.234, 10.504, 9.908], [8.926, 6.928, 11.964], [10.271, 2.921, 7.361], [7.328, 0.5, 11.39], [3.659, 4.259, 8.346], [7.749, 3.658, 12.355], [2.679, 6.61, 5.741], [11.197, 8.28, 10.858], [0.063, 7.277, 10.654], [4.183, 12.587, 1.775]], "Te": [[1.277, 1.375, 5.167], [9.355, 11.473, 2.024], [9.121, 2.439, 3.355], [8.396, 8.19, 6.936], [8.248, 12.195, 5.68], [1.764, 4.349, 1.873], [0.357, 0.187, 1.547], [12.533, 2.941, 12.455], [5.992, 3.931, 0.829], [2.758, 11.703, 3.801], [2.994, 3.366, 10.597], [11.207, 0.6, 7.616], [4.912, 10.467, 7.633]]}}, "run_times": ["a learned potential's quench at 0.5 K/ps in LAMMPS, 4 melts to a run, 4 runs (399 to 401 atoms): 5,404 to 6,785 s each on 4 vCPUs (AMD EPYC).", "a learned potential's quench of 6 small cells in LAMMPS (79 atoms): 257 s on 4 vCPUs (AMD EPYC).", "r²SCAN-D3 relaxation, 6 runs (79 to 82 atoms): 77 to 133 s each on 16 vCPUs (AMD EPYC, Intel Xeon).", "r²SCAN-D3 single point, 6 runs (79 to 82 atoms): 7 to 10 s each on 16 vCPUs (AMD EPYC, Intel Xeon).", "HSE06 single point, 6 runs (79 to 82 atoms): 18 to 33 s each on 16 vCPUs (AMD EPYC, Intel Xeon)."]}